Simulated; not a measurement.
{"series": "Adsorption of the hydrides of C, N, O and F on a free monolayer of MoS₂", "what_changes": "the element", "about": "These values are gathered from the members' own records, and the series may have further members that aren't given here. A pair of members is compared in the methods that have both. The methods disagree on it if two put it in opposite orders, each by more than any stated margin, and it's otherwise too close to tell if one is within that margin. Signs are counted likewise. A percentage is null where the mean size is within the margin. Agreement between methods doesn't show that they're right.", "quantities": [{"quantity": "adsorption energy, in eV", "methods_and_checks": ["Plane-wave PAW DFT, with one adsorbate in a periodic slab's cell. A learned potential proposed the poses, r²SCAN+rVV10 relaxed the best, and the other functionals took its lowest structure, which they relaxed again on metals and left as it was elsewhere, so another form may be lower in them. Each value is for the lowest structure found in which the adsorbate stays whole, counted from the clean slab and the free adsorbate, and is negative for binding. A member that reacted in every start, or in effect in its lowest structure, is missing. Reactions weren't searched for and no barrier was calculated, so a member with no remark on a lower product may be only metastable too. Members can also differ in their cell, as each one's coverage shows, and unlike surfaces in their slab's thickness and in how fully they're ended."], "members": [{"member": "CH4", "note": "0.7 per nm²; no bond to the surface; its class is unchecked against measurements", "r²SCAN+rVV10": -0.12, "rev-vdW-DF2": -0.12, "RPBE-D3": -0.15, "HSE06-D3": -0.17, "ωB97M-V": -0.14}, {"member": "NH3", "note": "0.7 per nm²; no bond to the surface; its class is unchecked against measurements", "r²SCAN+rVV10": -0.17, "rev-vdW-DF2": -0.17, "RPBE-D3": -0.15, "HSE06-D3": -0.19, "ωB97M-V": -0.18}, {"member": "H2O", "note": "0.7 per nm²; no bond to the surface; its class is unchecked against measurements", "r²SCAN+rVV10": -0.14, "rev-vdW-DF2": -0.13, "RPBE-D3": -0.14, "HSE06-D3": -0.16, "ωB97M-V": -0.14}, {"member": "HF", "note": "0.7 per nm²; hydrogen-bonded; its class is unchecked against measurements", "r²SCAN+rVV10": -0.16, "rev-vdW-DF2": -0.14, "RPBE-D3": -0.14, "HSE06-D3": -0.16, "ωB97M-V": -0.13}], "agreement": {"margin": 0.05, "all methods": {"on_each_member's_sign": {"agree": 4, "disagree": 0}, "on_each_pair's_order": {"agree": 0, "disagree": 0, "too_close_to_tell": 6}}, "rev-vdW-DF2 against r²SCAN+rVV10": {"on_each_member's_sign": {"agree": 4, "disagree": 0}, "on_each_pair's_order": {"agree": 0, "disagree": 0, "too_close_to_tell": 6}, "mean_difference": 0.0075, "mean_absolute_difference_as_percent_of_the_mean_size": 5.1, "mean_absolute_difference_in_changes_between_members_as_percent_of_their_mean_size": null}, "RPBE-D3 against r²SCAN+rVV10": {"on_each_member's_sign": {"agree": 4, "disagree": 0}, "on_each_pair's_order": {"agree": 0, "disagree": 0, "too_close_to_tell": 6}, "mean_difference": 0.0025, "mean_absolute_difference_as_percent_of_the_mean_size": 11.9, "mean_absolute_difference_in_changes_between_members_as_percent_of_their_mean_size": null}, "HSE06-D3 against r²SCAN+rVV10": {"on_each_member's_sign": {"agree": 4, "disagree": 0}, "on_each_pair's_order": {"agree": 0, "disagree": 0, "too_close_to_tell": 6}, "mean_difference": -0.0225, "mean_absolute_difference_as_percent_of_the_mean_size": 15.3, "mean_absolute_difference_in_changes_between_members_as_percent_of_their_mean_size": null}, "ωB97M-V against r²SCAN+rVV10": {"on_each_member's_sign": {"agree": 4, "disagree": 0}, "on_each_pair's_order": {"agree": 0, "disagree": 0, "too_close_to_tell": 6}, "mean_difference": 0.0, "mean_absolute_difference_as_percent_of_the_mean_size": 10.2, "mean_absolute_difference_in_changes_between_members_as_percent_of_their_mean_size": null}}}]}